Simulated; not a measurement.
{"material": "Pm-3m TaIr₃(100) on Ima2 Ba₂In₂O₅(100)", "family": "metals on semiconductors and insulators", "design": {"substrate": "Ba2In2O5", "film": "TaIr3", "fit": 1}, "method": "One abrupt interface between two stoichiometric slabs in vacuum, at 0 K, with the film strained to the substrate. Indices are on the axes of each space group's standard setting. Each crystal was relaxed beforehand in r²SCAN+rVV10 in VASP. The learned potential PET-MAD ranked its faces and endings, and with D3 chose the arrangement, and but for magnetic metals and some other magnets set the film's thinning and inner displacements and each slab's far face, which DFT holds as they are. r²SCAN+rVV10 in our DFT code (PAW, 480 eV, dipole correction) relaxed up to 6 Å on each side of the interface, and the same atoms of each slab alone, for up to three pairs of endings. The values are those of the pair with the highest work of separation less the cost of its two cuts, which is the potential's less what the bare slabs gain in DFT. Band edges are those of the unstrained bulk crystals in HSE06, plus any spin–orbit shift from r²SCAN in VASP, lined up by the atoms' potentials in each slab's middle, and followed to the interface along any field there.", "check_against_measurements": {"summary": "The barriers were compared with published measurements on 249 pairs, whatever face was measured and with a pair's two barriers related by its measured gap, and were 0.45 eV off for electrons and 0.53 for holes (root mean square), with the largest misses on wide gaps. Their differences between two substrates under one metal beat predicting none, though for electrons only narrowly without the gaps of over 5 eV, but those between two metals on one substrate didn't: they were 0.44 eV off against 0.38, though 70% of those measured at 0.2 eV or more had the right sign. The works were compared with those of 62 pairs, mostly from liquid drops on ceramics or glass and then raised by 28% (the median by which the solid metals' calculated surface energies exceed their liquids' measured surface tensions), and were 0.76 J/m² too high on average, most of all on nitrides, SiC and diamond, and their differences were worse than predicting none (1.04 against 0.54 J/m²). The dipole is unchecked. Where two metals' barriers were calculated to differ by 0.65 eV or more, the measured difference was typically a third of that, so a ranking of metals is the calculation's, and may not hold in real contacts. The 25 electron barriers that were calculated at 0.6 eV or less, with 1.5 eV or more for holes, were 0.5 eV too low on average. About a fifth of the library was added after this comparison: most of its magnets, ordered alloys and semimetals, every crystal of over 24 atoms, and those with Pr, Nd or a noble gas. Eleven electron barriers with those metals, seven of them Cr's, were then 0.77 eV off, or 0.43 without Cr on BN, which was 2.2 eV too low. Three more were stopped unfinished.", "properties": {"electron barrier": {"bar": "missed, with an error in a change of substrate of 0.63 eV, against a bar of 0.40 and 1.31 for predicting no change", "least_change_taken_as_resolved": "0.65 eV"}, "hole barrier": {"bar": "missed, with an error in a change of substrate of 0.80 eV, against a bar of 0.40 and 1.71 for predicting no change", "least_change_taken_as_resolved": "0.8 eV"}}, "failed": {"a barrier's change between two metals on one substrate": "an error of 0.44 eV, against a bar of 0.40 and 0.38 for predicting no change", "work of separation": "an error in a change of 1.04 J/m², against a bar of 0.45 and 0.54 for predicting no change"}}, "known_limit": "Against measurements of liquid metals on crystals with a gap, this method's works of separation did worse than predicting no change. They are those of ideal, clean faces, and can be many times the measured ones, above all on diamond, SiC and nitrides. Our DFT code often warns that a k-mesh, which is shifted off Γ, lacks the crystal's symmetry. For 107 bulk crystals with that warning, the HSE06 gaps were within 0.1 eV of VASP's. Its effect on the slabs is untested.", "warnings": ["Nothing tests how far the two crystals would react in time, or whether this interface could be grown. Other faces, endings or oxygen contents can give very different values."], "caution": "Some of these results are doubtful; see the notes after them.", "substrate": {"formula": "Ba2In2O5", "space_group": "Ima2", "lattice_lengths_A": [16.691, 6.109, 5.96], "face": "(100)", "cells_in_the_ending": 1, "outer_planes_before_relaxing": "InO, O₂ at 1.9 Å, Ba₂ at 2.4 Å (the cut goes through a plane of In₂O₂, and leaves it partly filled, with InO)", "on_the_relaxed_bare_face": "each element's outermost atom lies at a depth of 0.0 Å for O, 0.1 Å for In and 2.0 Å for Ba", "hse06_gap_eV": 2.18, "r2scan_rvv10_gap_without_spin_orbit_coupling_eV": 1.34, "spin_orbit_coupling_included": true, "bare_ionisation_energy_eV": 6.58, "bare_electron_affinity_eV": 4.4}, "film": {"formula": "TaIr3", "space_group": "Pm-3m", "lattice_lengths_A": [3.886, 3.886, 3.886], "face": "(100)", "cells_in_the_ending": 1, "outer_planes_before_relaxing": "TaIr, Ir₂ at 1.9 Å", "on_the_relaxed_bare_face": "each element's outermost atom lies at a depth of 0.0 Å for Ta and 0.0 Å for Ir", "note": "The lattice lengths are the unstrained crystal's, and the bare levels the strained film's.", "bare_work_function_eV": 5.17}, "fit": "5 cells of TaIr₃(100) on 2 of Ba₂In₂O₅(100), with [012] along [01-1], in 72.8 Å² and 168 atoms; the film is strained by −0.6% and −3.0% in the plane and +1.4% along its normal", "values": {"electron_barrier_eV": 1.69, "hole_barrier_eV": 0.49, "work_of_separation_J_per_m2": 2.11, "shortest_distance_across_A": 1.82, "interface_dipole_eV": -0.91}, "standard_errors": {"electron_barrier_eV": 0.06, "hole_barrier_eV": 0.06, "interface_dipole_eV": 0.06}, "definitions": {"electron_barrier_eV": "The substrate's conduction edge less the Fermi level.", "hole_barrier_eV": "The Fermi level less the substrate's valence edge.", "work_of_separation_J_per_m2": "The energy to part the interface into two relaxed slabs, with the film still strained.", "shortest_distance_across_A": "The shortest distance between an atom of the substrate and one of the film.", "interface_dipole_eV": "How far joining raises the film's levels against the substrate's, from where a common vacuum level puts them.", "standard_errors": "Rough allowances for tied endings, a field in a slab, charge in r²SCAN's bands or a semimetal's gap on the k-mesh. They aren't statistical, and leave out the method's own error."}, "search": ["the learned potential PET-MAD, with D3's dispersion, relaxed 32 placings of 2 pairs of endings, and has a work of separation of 2.14 J/m² for this one", "Ba₂In₂O₅ ends, before relaxing and in one cell of its face, in InO, O₂ at 1.9 Å, Ba₂ at 2.4 Å (the cut goes through a plane of In₂O₂, and leaves it partly filled, with InO)", "TaIr₃ ends, before relaxing and in one cell of its face, in TaIr, Ir₂ at 1.9 Å"], "other_endings": ["in the same DFT with TaIr₃ ending in Ir₂, TaIr at 1.9 Å, which ranks 0.52 J/m² behind: electron barrier 1.70 eV, hole barrier 0.48 eV, dipole −1.09 eV and work of separation 1.61 J/m², with a bare work function of 5.01 eV for TaIr₃ and Ir–O nearest across (its joined cell's furthest atom, of O, moved 0.71 Å; less sure, for a field in a slab, states deep in a bare slab's gap and a rearranged bare slab)"], "bonding": "shortest distance across 1.82 Å (Ta–O, the film's atom first); contacts within 1.17 times their covalent radii and 0.7 Å of both atoms' shortest: Ta–O 2.7 per nm² at 1.82–1.91 Å, Ir–O 1.4 per nm² at 2.28 Å, Ir–In 4.1 per nm² at 2.54–3.01 Å, Ta–In 2.7 per nm² at 2.86–3.10 Å", "structure": {"cell_A": [[5.96, 6.109, 0.0], [-5.96, 6.109, 0.0], [0.0, 0.0, 51.2]], "symbols": "In O O O Ba Ba O O In In O O Ba Ba O O In In O O O O Ba Ba O O In In O O Ba Ba O O In In O O O O Ba Ba O O In In O O Ba Ba O O In O In O O O Ba Ba O O In In O O Ba Ba O O In In O O O O Ba Ba O O In In O O Ba Ba O O In In O O O O Ba Ba O O In In O O Ba Ba O O In O Ir Ir Ta Ir Ir Ir Ta Ir Ir Ir Ta Ir Ir Ir Ta Ir Ir Ir Ta Ir Ir Ir Ta Ir Ir Ir Ta Ir Ir Ir Ta Ir Ir Ir Ta Ir Ir Ir Ta Ir Ir Ir Ta Ir Ir Ir Ta Ir Ir Ir Ta Ir Ir Ir Ta Ir Ir Ir Ta Ir", "substrate_atoms": 108, "positions_from_the_learned_potential_A": [[2.97, 5.39, 7.44], [3.0, 3.66, 6.74], [-3.03, 6.49, 9.03], [-0.18, 8.88, 9.51], [-0.02, 6.33, 9.84], [-2.91, 9.04, 9.72], [1.51, 4.61, 11.48], [4.45, 4.67, 11.52], [-3.01, 6.11, 11.79], [-0.02, 9.21, 11.56], [-4.48, 7.63, 11.75], [-1.54, 7.62, 11.81], [-0.0, 12.13, 13.48], [2.98, 3.14, 13.48], [2.82, 5.78, 13.94], [-0.16, 9.49, 13.94], [0.15, 2.68, 15.83], [-2.83, 6.49, 15.83], [-3.76, 8.36, 15.83], [-0.78, 6.91, 15.83], [-0.16, 9.49, 17.72], [2.82, 5.78, 17.72], [2.98, 3.14, 18.19], [-0.0, 12.13, 18.19], [-1.5, 7.61, 19.87], [1.48, 1.55, 19.87], [-0.03, 9.16, 20.01], [-3.01, 6.11, 20.01], [4.46, 4.61, 20.14], [1.48, 4.56, 20.14], [-2.98, 9.08, 21.82], [-0.0, 6.2, 21.82], [-0.16, 8.84, 22.29], [-3.14, 6.44, 22.29], [3.13, 5.73, 24.18], [0.15, 3.43, 24.18], [-0.78, 11.42, 24.18], [2.2, 3.86, 24.18], [-3.14, 6.44, 26.07], [-0.16, 8.84, 26.07], [-0.0, 6.2, 26.53], [-2.98, 9.08, 26.53], [1.46, 4.59, 28.24], [4.44, 4.6, 28.12], [-3.01, 6.1, 28.29], [-0.04, 9.16, 28.41], [-4.46, 7.64, 28.53], [-1.5, 7.57, 28.48], [-0.05, 12.07, 30.22], [-2.85, 9.07, 30.37], [3.01, 5.84, 30.6], [-0.22, 9.48, 30.48], [-2.79, 5.52, 32.47], [-2.15, 7.73, 33.14], [-2.99, 5.39, 7.44], [-2.96, 3.66, 6.74], [2.93, 6.49, 9.03], [-0.18, 2.77, 9.51], [-0.02, 0.22, 9.84], [3.05, 9.04, 9.72], [-4.45, 4.61, 11.48], [-1.51, 4.67, 11.52], [2.95, 6.11, 11.79], [-0.02, 3.1, 11.56], [1.48, 7.63, 11.75], [4.42, 7.62, 11.81], [-0.0, 6.02, 13.48], [-2.98, 3.14, 13.48], [-3.14, 5.78, 13.94], [-0.16, 3.38, 13.94], [0.15, 8.78, 15.83], [3.13, 6.49, 15.83], [2.2, 8.36, 15.83], [-0.78, 0.8, 15.83], [-0.16, 3.38, 17.72], [-3.14, 5.78, 17.72], [-2.98, 3.14, 18.19], [-0.0, 6.02, 18.19], [4.46, 7.61, 19.87], [1.48, 7.66, 19.87], [-0.03, 3.05, 20.01], [2.95, 6.11, 20.01], [-1.5, 4.61, 20.14], [1.48, 10.66, 20.14], [2.98, 9.08, 21.82], [-0.0, 0.09, 21.82], [-0.16, 2.73, 22.29], [2.82, 6.44, 22.29], [-2.83, 5.73, 24.18], [0.15, 9.54, 24.18], [-0.78, 5.31, 24.18], [-3.76, 3.86, 24.18], [2.82, 6.44, 26.07], [-0.16, 2.73, 26.07], [-0.0, 0.09, 26.53], [2.98, 9.08, 26.53], [1.48, 10.68, 28.21], [-1.52, 4.59, 28.17], [2.96, 6.07, 28.3], [-0.01, 3.05, 28.5], [1.49, 7.62, 28.48], [4.46, 7.58, 28.47], [0.04, 5.98, 30.2], [2.98, 9.13, 30.1], [-3.06, 5.97, 30.6], [-0.23, 3.42, 30.59], [2.89, 6.15, 32.56], [2.3, 8.31, 32.54], [0.56, 7.65, 44.45], [2.95, 6.43, 44.46], [2.35, 8.26, 42.62], [1.16, 5.82, 42.59], [0.56, 7.65, 40.6], [2.95, 6.43, 40.6], [2.35, 8.26, 38.67], [1.17, 5.81, 38.63], [0.59, 7.64, 36.67], [2.95, 6.42, 36.64], [2.33, 8.4, 34.37], [1.16, 5.79, 34.69], [-3.02, 6.43, 44.45], [-0.63, 5.21, 44.46], [-1.22, 7.04, 42.62], [-2.42, 4.6, 42.59], [-3.01, 6.43, 40.6], [-0.63, 5.21, 40.6], [-1.21, 7.04, 38.67], [-2.41, 4.6, 38.63], [-3.0, 6.45, 36.66], [-0.62, 5.19, 36.67], [-1.15, 7.07, 34.63], [-2.42, 4.62, 34.77], [1.75, 3.99, 44.45], [-1.82, 8.88, 44.46], [3.54, 4.6, 42.62], [-3.61, 8.27, 42.59], [1.76, 3.99, 40.6], [-1.82, 8.87, 40.6], [3.53, 4.6, 38.68], [-3.61, 8.26, 38.64], [1.74, 3.96, 36.64], [-1.82, 8.84, 36.67], [3.59, 4.58, 34.83], [-3.66, 8.28, 34.68], [-1.82, 2.77, 44.45], [0.56, 1.55, 44.46], [-0.03, 3.38, 42.62], [4.74, 7.04, 42.59], [-1.82, 2.77, 40.6], [0.57, 1.54, 40.6], [-0.05, 3.37, 38.67], [4.74, 7.04, 38.64], [-1.82, 2.76, 36.64], [0.57, 1.56, 36.63], [-0.05, 3.4, 34.68], [4.72, 6.99, 34.7], [-0.63, 11.32, 44.45], [1.75, 10.1, 44.46], [-4.8, 5.82, 42.62], [-0.03, 9.49, 42.59], [-0.63, 11.32, 40.6], [1.76, 10.1, 40.6], [-4.78, 5.83, 38.68], [-0.04, 9.47, 38.64], [-0.62, 11.33, 36.73], [1.77, 10.11, 36.71], [-4.86, 5.8, 34.8], [-0.01, 9.53, 34.83]], "relaxed_positions_A": [[2.97, 5.39, 7.44], [3.0, 3.66, 6.74], [-3.03, 6.49, 9.03], [-0.18, 8.88, 9.51], [-0.02, 6.33, 9.84], [-2.91, 9.04, 9.72], [1.51, 4.61, 11.48], [4.45, 4.67, 11.52], [-3.01, 6.11, 11.79], [-0.02, 9.21, 11.56], [-4.48, 7.63, 11.75], [-1.54, 7.62, 11.81], [-0.0, 12.13, 13.48], [2.98, 3.14, 13.48], [2.82, 5.78, 13.94], [-0.16, 9.49, 13.94], [0.15, 2.68, 15.83], [-2.83, 6.49, 15.83], [-3.76, 8.36, 15.83], [-0.78, 6.91, 15.83], [-0.16, 9.49, 17.72], [2.82, 5.78, 17.72], [2.98, 3.14, 18.19], [-0.0, 12.13, 18.19], [-1.5, 7.61, 19.87], [1.48, 1.55, 19.87], [-0.03, 9.16, 20.01], [-3.01, 6.11, 20.01], [4.46, 4.61, 20.14], [1.48, 4.56, 20.14], [-2.98, 9.08, 21.82], [-0.0, 6.2, 21.82], [-0.16, 8.84, 22.29], [-3.14, 6.44, 22.29], [3.13, 5.73, 24.18], [0.15, 3.43, 24.18], [-0.78, 11.42, 24.18], [2.2, 3.86, 24.18], [-3.14, 6.44, 26.07], [-0.16, 8.84, 26.07], [-0.0, 6.2, 26.53], [-2.98, 9.08, 26.53], [1.47, 4.58, 28.27], [4.44, 4.59, 28.17], [-3.01, 6.1, 28.28], [-0.03, 9.16, 28.39], [-4.46, 7.64, 28.53], [-1.5, 7.57, 28.48], [-0.05, 12.07, 30.22], [-2.87, 9.09, 30.32], [3.01, 5.86, 30.61], [-0.2, 9.47, 30.49], [-2.81, 5.6, 32.49], [-2.08, 7.73, 33.12], [-2.99, 5.39, 7.44], [-2.96, 3.66, 6.74], [2.93, 6.49, 9.03], [-0.18, 2.77, 9.51], [-0.02, 0.22, 9.84], [3.05, 9.04, 9.72], [-4.45, 4.61, 11.48], [-1.51, 4.67, 11.52], [2.95, 6.11, 11.79], [-0.02, 3.1, 11.56], [1.48, 7.63, 11.75], [4.42, 7.62, 11.81], [-0.0, 6.02, 13.48], [-2.98, 3.14, 13.48], [-3.14, 5.78, 13.94], [-0.16, 3.38, 13.94], [0.15, 8.78, 15.83], [3.13, 6.49, 15.83], [2.2, 8.36, 15.83], [-0.78, 0.8, 15.83], [-0.16, 3.38, 17.72], [-3.14, 5.78, 17.72], [-2.98, 3.14, 18.19], [-0.0, 6.02, 18.19], [4.46, 7.61, 19.87], [1.48, 7.66, 19.87], [-0.03, 3.05, 20.01], [2.95, 6.11, 20.01], [-1.5, 4.61, 20.14], [1.48, 10.66, 20.14], [2.98, 9.08, 21.82], [-0.0, 0.09, 21.82], [-0.16, 2.73, 22.29], [2.82, 6.44, 22.29], [-2.83, 5.73, 24.18], [0.15, 9.54, 24.18], [-0.78, 5.31, 24.18], [-3.76, 3.86, 24.18], [2.82, 6.44, 26.07], [-0.16, 2.73, 26.07], [-0.0, 0.09, 26.53], [2.98, 9.08, 26.53], [1.48, 10.68, 28.23], [-1.52, 4.6, 28.2], [2.96, 6.08, 28.29], [-0.02, 3.05, 28.46], [1.49, 7.62, 28.49], [4.47, 7.57, 28.48], [0.01, 5.99, 30.18], [2.99, 9.14, 30.13], [-3.06, 5.97, 30.6], [-0.23, 3.4, 30.57], [2.85, 6.16, 32.56], [2.27, 8.3, 32.6], [0.59, 7.66, 44.48], [2.97, 6.44, 44.49], [2.38, 8.27, 42.65], [1.19, 5.83, 42.62], [0.59, 7.66, 40.63], [2.98, 6.44, 40.63], [2.38, 8.27, 38.67], [1.19, 5.82, 38.66], [0.61, 7.66, 36.7], [2.98, 6.43, 36.68], [2.4, 8.38, 34.41], [1.18, 5.83, 34.74], [-2.99, 6.44, 44.48], [-0.6, 5.22, 44.49], [-1.2, 7.05, 42.65], [-2.39, 4.61, 42.62], [-2.98, 6.44, 40.63], [-0.6, 5.22, 40.63], [-1.18, 7.05, 38.67], [-2.38, 4.61, 38.67], [-2.98, 6.46, 36.69], [-0.59, 5.2, 36.69], [-1.16, 7.07, 34.65], [-2.41, 4.62, 34.8], [1.78, 4.0, 44.48], [-1.79, 8.89, 44.49], [3.57, 4.61, 42.65], [-3.58, 8.27, 42.62], [1.79, 4.0, 40.63], [-1.79, 8.88, 40.63], [3.56, 4.62, 38.67], [-3.58, 8.28, 38.66], [1.78, 3.97, 36.66], [-1.78, 8.87, 36.68], [3.59, 4.6, 34.84], [-3.62, 8.26, 34.72], [-1.8, 2.77, 44.48], [0.59, 1.55, 44.49], [-0.0, 3.39, 42.65], [4.76, 7.05, 42.62], [-1.79, 2.78, 40.63], [0.59, 1.55, 40.63], [-0.02, 3.38, 38.67], [4.76, 7.05, 38.67], [-1.79, 2.77, 36.68], [0.59, 1.57, 36.64], [-0.03, 3.44, 34.67], [4.75, 7.03, 34.73], [-0.6, 11.33, 44.48], [1.78, 10.11, 44.49], [-4.77, 5.83, 42.65], [-0.0, 9.5, 42.62], [-0.6, 11.33, 40.63], [1.79, 10.11, 40.63], [-4.76, 5.83, 38.68], [-0.01, 9.49, 38.67], [-0.6, 11.34, 36.71], [1.78, 10.11, 36.73], [-4.82, 5.83, 34.83], [0.02, 9.54, 34.81]], "largest_force_eV_per_A": 0.048}, "notes_on_the_results": {"warnings": ["The slab of Ba₂In₂O₅ carries a field, by which its levels are put 0.38 eV higher at the interface than in its middle. The values are less sure for that.", "Alone, the slab of Ba₂In₂O₅ has states deep in its gap, as a face that isn't fully reconstructed does. Its bare levels, the dipole and the work may therefore be far from a real surface's, and so may the line-up where the crystals hardly bond.", "The joined cell has rearranged, moving an atom of O in Ba₂In₂O₅ by 1.9 Å, and another search could end elsewhere.", "Alone, the slab of Ba₂In₂O₅ has rearranged, moving an atom of In by 3.6 Å. Its bare levels are that slab's, and the work is measured against it."]}, "run_times": ["structure search with the learned potential PET-MAD and D3 (168 atoms): 507 s on 16 vCPUs (AMD EPYC).", "r²SCAN+rVV10 potentials and edges of a bulk crystal in our DFT code (18 atoms): 17 s on 16 vCPUs (AMD EPYC).", "HSE06 band edges of a bulk crystal in our DFT code (18 atoms): 14 s on 60 vCPUs (AMD EPYC).", "r²SCAN+rVV10 relaxation of a slab in our DFT code, 5 runs (60 to 168 atoms): 59 to 1,604 s each on 16 vCPUs (AMD EPYC, Intel Xeon).", "r²SCAN+rVV10 single point of a slab in our DFT code, 2 runs (168 atoms): 331 to 477 s each on 60 vCPUs (Intel Xeon).", "r²SCAN+rVV10 single point of a slab in our DFT code, 3 runs (60 to 108 atoms): 58 to 483 s each on 16 vCPUs (AMD EPYC, Intel Xeon)."]}